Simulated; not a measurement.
{"material": "P-4m2 AlInAs₂(100) [zincblende (110)] on C2/m Gd₃BiO₃(100)", "family": "junctions of semiconductors and insulators", "design": {"substrate": "Gd3BiO3", "film": "AlInAs2", "fit": 1}, "method": "One abrupt interface between two stoichiometric slabs in vacuum, at 0 K, with the film strained to the substrate. Indices are on the axes of each space group's standard setting. Each crystal was relaxed beforehand in r²SCAN+rVV10 in VASP. The learned potential PET-MAD ranked its faces and endings, and with D3 chose the arrangement, and but for magnetic metals and some other magnets set the film's thinning and inner displacements and each slab's far face, which DFT holds as they are. r²SCAN+rVV10 in our DFT code (PAW, 480 eV, dipole correction) relaxed up to 6 Å on each side of the interface, and the same atoms of each slab alone, for up to three pairs of endings. The values are those of the pair with the highest work of separation less the cost of its two cuts, which is the potential's less what the bare slabs gain in DFT. Band edges are those of the unstrained bulk crystals in HSE06, plus any spin–orbit shift from r²SCAN in VASP, lined up by the atoms' potentials in each slab's middle, and followed to the interface along any field there.", "check_against_measurements": {"summary": "The valence offsets were compared with published measurements on 103 pairs, whatever face was measured, and the conduction offsets on 40, many of them derived from measured gaps. They were 0.91 and 0.93 eV off (root mean square). Half of the valence offsets were within 0.38 eV, but 19 missed by over 1 eV, and the worst by 3.9 eV. Sorted afterwards, those with a face that is said to be made neutral by a partly filled plane, or with a warning of a field, did no better than predicting no change, and those with a gap of over 6 eV were about 1.2 eV off. The work and the dipole are unchecked. About a fifth of the library was added after this comparison: most of its magnets, ordered alloys and semimetals, every crystal of over 24 atoms, and those with Pr, Nd or a noble gas.", "properties": {"valence offset": {"bar": "missed, with a mean error in a change of 0.92 eV, against a bar of 0.35 and 1.76 for predicting no change", "least_change_taken_as_resolved": "0.95 eV"}, "conduction offset": {"bar": "missed, with a mean error in a change of 0.70 eV, against a bar of 0.35 and 1.42 for predicting no change", "least_change_taken_as_resolved": "0.95 eV"}}}, "known_limit": "Where our DFT code holds a lanthanide's 4f shell in the core, it uses pslibrary's PAW files with an added f projector. That projector was set by agreement with VASP, so a repeat in VASP isn't wholly independent.", "warnings": ["Spin–orbit coupling may close or invert Gd₃BiO₃'s gap, which these edges don't allow for, so they may be out by a few tenths of an eV.", "Under this face, AlInAs₂'s ordered cell has planes with unlike shares of In and Al, where a random alloy's are alike. So its bare levels and the values belong to this ordering and ending, and needn't be the alloy's.", "The 4f electrons of Gd are held in the core, as for a trivalent atom, by pslibrary's PAW files with an added f projector that was set by agreement with VASP.", "AlInAs₂ is a small ordered cell, which stands for a crystal whose mixed atoms are usually disordered. Its gap and band edges may differ from a random one's by a few tenths of an eV.", "Nothing tests how far the two crystals would react in time, or whether this interface could be grown. Other faces, endings or oxygen contents can give very different values."], "substrate": {"formula": "Gd3BiO3", "space_group": "C2/m", "lattice_lengths_A": [13.196, 3.935, 11.794], "face": "(100)", "cells_in_the_ending": 1, "outer_planes_before_relaxing": "O, Gd₂Bi at 0.7 Å, GdO at 1.1 Å, O at 1.5 Å", "on_the_relaxed_bare_face": "each element's outermost atom lies at a depth of 0.0 Å for O, 0.4 Å for Bi and 0.7 Å for Gd", "hse06_gap_eV": 0.62, "r2scan_rvv10_gap_without_spin_orbit_coupling_eV": 0.48, "spin_orbit_coupling_included": true, "bare_ionisation_energy_eV": 2.57, "bare_electron_affinity_eV": 1.95}, "film": {"formula": "AlInAs2", "space_group": "P-4m2", "lattice_lengths_A": [4.14, 4.14, 5.898], "face": "(100)", "cells_in_the_ending": 1, "outer_planes_before_relaxing": "AlAs, InAs at 2.1 Å", "on_the_relaxed_bare_face": "each element's outermost atom lies at a depth of 0.0 Å for As, 0.8 Å for Al and 2.3 Å for In", "note": "The lattice lengths are the unstrained crystal's, and the bare levels the strained film's.", "hse06_gap_eV": 1.4, "r2scan_rvv10_gap_without_spin_orbit_coupling_eV": 1.22, "spin_orbit_coupling_included": true, "bare_ionisation_energy_eV": 5.34, "bare_electron_affinity_eV": 3.94}, "fit": "2 cells of AlInAs₂(100) on 1 of Gd₃BiO₃(100), with [010] along [010], in 46.4 Å² and 104 atoms; the film is strained by +0.0% and −5.0% in the plane and +1.4% along its normal", "values": {"valence_offset_eV": -1.27, "conduction_offset_eV": -0.49, "work_of_separation_J_per_m2": 1.42, "shortest_distance_across_A": 1.8, "interface_dipole_eV": 1.5, "alignment": "staggered (type II), with the lower conduction edge in AlInAs₂ and the higher valence edge in Gd₃BiO₃"}, "standard_errors": {}, "definitions": {"valence_offset_eV": "The film's valence edge less the substrate's.", "conduction_offset_eV": "The film's conduction edge less the substrate's.", "work_of_separation_J_per_m2": "The energy to part the interface into two relaxed slabs, with the film still strained.", "shortest_distance_across_A": "The shortest distance between an atom of the substrate and one of the film.", "interface_dipole_eV": "How far joining raises the film's levels against the substrate's, from where a common vacuum level puts them."}, "search": ["the learned potential PET-MAD, with D3's dispersion, relaxed 32 placings of 2 pairs of endings, and has a work of separation of 1.46 J/m² for this one", "Gd₃BiO₃ ends, before relaxing and in one cell of its face, in O, Gd₂Bi at 0.7 Å, GdO at 1.1 Å, O at 1.5 Å", "AlInAs₂ ends, before relaxing and in one cell of its face, in AlAs, InAs at 2.1 Å", "AlInAs₂'s indices are on its ordered cell's axes, and its (100) is the (110) face of its parent zincblende", "the potential has no spin, and was given Y in place of Gd"], "other_endings": ["in the same DFT with AlInAs₂ ending in InAs, AlAs at 2.1 Å, which ranks 0.18 J/m² behind: valence offset −1.50 eV, conduction offset −0.72 eV, dipole +1.16 eV and work of separation 1.24 J/m², with a bare ionisation energy of 5.23 eV for AlInAs₂ and In–O nearest across (its joined cell's furthest atom, of In, moved 0.47 Å; less sure, for a field in a slab and charge in r²SCAN's own bands)"], "bonding": "shortest distance across 1.80 Å (Al–O, the film's atom first); contacts within 1.17 times their covalent radii and 0.7 Å of both atoms' shortest: Al–O 2.2 per nm² at 1.80 Å, As–Gd 8.6 per nm² at 2.88–3.52 Å, Al–Bi 2.2 per nm² at 2.89 Å, Al–Gd 2.2 per nm² at 3.32 Å", "structure": {"cell_A": [[3.935, 0.0, 0.0], [0.0, 11.794, 0.0], [0.0, 0.0, 60.48]], "symbols": "O Bi Gd Gd Gd O O O O Gd Gd Gd Bi O O Bi Gd Gd Gd O O O O Gd Gd Gd Bi O O Bi Gd Gd Gd O O O O Gd Gd Gd Bi O O Bi Gd Gd Gd O O O O Gd Gd Gd Bi O In As Al As In As Al As In As Al As In As Al As In As Al As In As Al As In As Al As In As Al As In As Al As In As Al As In As Al As In As Al As", "substrate_atoms": 56, "positions_from_the_learned_potential_A": [[3.93, 2.96, 6.97], [1.96, 8.06, 7.19], [3.93, 5.14, 7.6], [3.93, 10.63, 7.65], [1.97, 2.32, 7.78], [1.96, 11.75, 7.93], [1.97, 4.48, 8.3], [3.93, 5.83, 9.7], [3.93, 10.35, 9.85], [3.93, 7.99, 10.01], [1.96, 11.49, 10.34], [1.97, 5.07, 10.49], [0.0, 2.2, 10.47], [1.97, 7.56, 11.07], [1.97, 11.38, 12.54], [3.93, 4.95, 13.2], [1.97, 2.1, 13.21], [1.97, 7.51, 13.3], [0.0, 10.92, 13.58], [3.93, 8.6, 13.67], [0.0, 1.31, 14.0], [1.97, 2.69, 15.41], [1.97, 7.19, 15.74], [1.97, 4.87, 15.83], [3.93, 8.28, 16.11], [3.93, 1.89, 16.2], [1.97, 10.84, 16.21], [0.0, 4.41, 16.87], [3.93, 8.22, 18.33], [1.97, 1.79, 18.99], [0.0, 10.74, 19.01], [0.0, 4.35, 19.1], [1.97, 7.76, 19.37], [1.97, 5.45, 19.46], [1.97, 9.94, 19.8], [3.93, 11.33, 21.2], [0.0, 4.03, 21.54], [0.0, 1.71, 21.62], [1.97, 5.12, 21.9], [1.97, 10.53, 21.99], [0.0, 7.68, 22.01], [1.97, 1.25, 22.67], [1.97, 5.06, 24.14], [3.92, 10.42, 24.78], [1.94, 7.6, 24.78], [1.97, 1.2, 24.85], [3.92, 4.62, 25.17], [0.03, 2.33, 25.29], [3.92, 6.79, 25.56], [1.91, 8.24, 26.95], [1.98, 0.84, 27.11], [1.81, 10.39, 27.52], [3.91, 1.86, 27.61], [3.84, 7.4, 27.7], [2.3, 4.59, 27.97], [3.75, 10.09, 28.58], [1.35, 5.97, 52.81], [3.32, 10.41, 53.51], [3.33, 9.36, 51.28], [1.36, 7.95, 51.19], [1.36, 6.4, 49.08], [3.32, 10.62, 49.13], [3.32, 9.36, 47.01], [1.35, 7.96, 47.01], [1.35, 6.42, 44.92], [3.32, 10.65, 44.92], [3.32, 9.36, 42.82], [1.35, 7.96, 42.82], [1.35, 6.42, 40.72], [3.32, 10.65, 40.72], [3.32, 9.36, 38.62], [1.35, 7.96, 38.62], [1.35, 6.42, 36.52], [3.32, 10.65, 36.53], [3.29, 9.34, 34.45], [1.32, 7.95, 34.42], [1.38, 6.48, 32.27], [3.3, 10.63, 32.36], [3.65, 9.39, 30.28], [1.65, 7.9, 30.1], [1.35, 0.07, 52.81], [3.32, 4.51, 53.51], [3.33, 3.47, 51.28], [1.36, 2.05, 51.19], [1.36, 0.5, 49.08], [3.32, 4.72, 49.13], [3.32, 3.47, 47.01], [1.35, 2.06, 47.01], [1.35, 0.52, 44.92], [3.32, 4.75, 44.92], [3.32, 3.47, 42.82], [1.35, 2.06, 42.82], [1.35, 0.52, 40.72], [3.32, 4.75, 40.72], [3.32, 3.47, 38.62], [1.35, 2.06, 38.62], [1.35, 0.52, 36.52], [3.32, 4.75, 36.53], [3.35, 3.48, 34.44], [1.38, 2.07, 34.43], [1.31, 0.49, 32.38], [3.33, 4.81, 32.36], [3.05, 3.37, 30.43], [1.11, 1.9, 30.22]], "relaxed_positions_A": [[3.93, 2.96, 6.97], [1.96, 8.06, 7.19], [3.93, 5.14, 7.6], [3.93, 10.63, 7.65], [1.97, 2.32, 7.78], [1.96, 11.75, 7.93], [1.97, 4.48, 8.3], [3.93, 5.83, 9.7], [3.93, 10.35, 9.85], [3.93, 7.99, 10.01], [1.96, 11.49, 10.34], [1.97, 5.07, 10.49], [0.0, 2.2, 10.47], [1.97, 7.56, 11.07], [1.97, 11.38, 12.54], [3.93, 4.95, 13.2], [1.97, 2.1, 13.21], [1.97, 7.51, 13.3], [0.0, 10.92, 13.58], [3.93, 8.6, 13.67], [0.0, 1.31, 14.0], [1.97, 2.69, 15.41], [1.97, 7.19, 15.74], [1.97, 4.87, 15.83], [3.93, 8.28, 16.11], [3.93, 1.89, 16.2], [1.97, 10.84, 16.21], [0.0, 4.41, 16.87], [3.93, 8.22, 18.33], [1.97, 1.79, 18.99], [0.0, 10.74, 19.01], [0.0, 4.35, 19.1], [1.97, 7.76, 19.37], [1.97, 5.45, 19.46], [1.97, 9.94, 19.8], [3.93, 11.33, 21.2], [0.0, 4.03, 21.54], [0.0, 1.71, 21.62], [1.97, 5.12, 21.9], [1.97, 10.53, 21.99], [0.0, 7.68, 22.01], [1.97, 1.25, 22.67], [1.99, 5.02, 24.14], [3.9, 10.4, 24.83], [1.96, 7.64, 24.82], [1.95, 1.15, 24.9], [3.93, 4.59, 25.18], [-0.0, 2.28, 25.34], [3.94, 6.78, 25.6], [1.94, 8.21, 27.01], [1.94, 0.83, 27.17], [1.81, 10.38, 27.59], [3.89, 1.87, 27.67], [3.87, 7.25, 27.78], [2.12, 4.56, 27.9], [3.76, 10.27, 28.72], [1.35, 6.07, 52.89], [3.32, 10.51, 53.59], [3.33, 9.46, 51.36], [1.36, 8.05, 51.27], [1.36, 6.5, 49.16], [3.33, 10.72, 49.21], [3.32, 9.46, 47.09], [1.36, 8.06, 47.09], [1.35, 6.52, 45.0], [3.32, 10.75, 45.0], [3.32, 9.46, 42.9], [1.36, 8.06, 42.9], [1.35, 6.52, 40.8], [3.32, 10.75, 40.8], [3.32, 9.46, 38.7], [1.36, 8.06, 38.7], [1.35, 6.52, 36.6], [3.32, 10.75, 36.6], [3.29, 9.45, 34.52], [1.32, 8.04, 34.5], [1.39, 6.59, 32.35], [3.28, 10.72, 32.43], [3.66, 9.48, 30.34], [1.67, 7.99, 30.17], [1.35, 0.17, 52.89], [3.32, 4.61, 53.59], [3.33, 3.57, 51.36], [1.36, 2.15, 51.27], [1.36, 0.6, 49.16], [3.33, 4.82, 49.21], [3.32, 3.57, 47.09], [1.36, 2.16, 47.09], [1.35, 0.62, 45.0], [3.32, 4.85, 45.0], [3.32, 3.57, 42.9], [1.36, 2.16, 42.9], [1.35, 0.62, 40.8], [3.32, 4.85, 40.8], [3.32, 3.57, 38.7], [1.36, 2.16, 38.7], [1.35, 0.62, 36.6], [3.32, 4.85, 36.6], [3.36, 3.58, 34.5], [1.39, 2.17, 34.51], [1.29, 0.6, 32.45], [3.34, 4.91, 32.41], [3.03, 3.52, 30.43], [1.11, 2.03, 30.31]], "largest_force_eV_per_A": 0.044}, "run_times": ["structure search with the learned potential PET-MAD and D3 (104 atoms): 165 s on 16 vCPUs (Intel Xeon).", "r²SCAN+rVV10 potentials and edges of a bulk crystal in our DFT code (14 atoms): 13 s on 16 vCPUs (Intel Xeon).", "HSE06 band edges of a bulk crystal in our DFT code (14 atoms): 165 s on 16 vCPUs (Intel Xeon).", "r²SCAN+rVV10 potentials and edges of a bulk crystal in our DFT code (4 atoms): 4 s on 16 vCPUs (AMD EPYC).", "HSE06 band edges of a bulk crystal in our DFT code (4 atoms): 7 s on 16 vCPUs (AMD EPYC).", "r²SCAN+rVV10 relaxation of a slab in our DFT code, 3 runs (56 to 104 atoms): 301 to 2,544 s each on 16 vCPUs (Intel Xeon).", "r²SCAN+rVV10 single point of a slab in our DFT code, 3 runs (56 to 104 atoms): 175 to 1,301 s each on 16 vCPUs (Intel Xeon).", "r²SCAN+rVV10 relaxation of a slab in our DFT code, 2 runs (48 atoms): 68 to 85 s each on 16 vCPUs (Intel Xeon).", "r²SCAN+rVV10 single point of a slab in our DFT code, 2 runs (48 atoms): 23 to 43 s each on 16 vCPUs (AMD EPYC, Intel Xeon)."]}